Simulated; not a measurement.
{"series": "Thermal ALD on γ-TiAl(110) from TiBr4", "what_changes": "the co-reactant", "about": "These values are gathered from the members' own records, and the series may have further members that aren't given here. A pair of members is compared in the methods that have both. The methods disagree on it if two put it in opposite orders, each by more than any stated margin, and it's otherwise too close to tell if one is within that margin. Signs are counted likewise. A percentage is null where the mean size is within the margin. Agreement between methods doesn't show that they're right.", "quantities": [{"quantity": "the width of the film's window of self-limited growth up to 400 °C, in K (25 for each temperature in it)", "methods_and_checks": ["Our own mean-field simulations of thermal ALD on one face of the film, every 25 °C from 50 to 650 °C, with rate constants from plane-wave DFT: rev-vdW-DF2's structures and vibrations, and each functional's single points. Doses are 10 Pa of the precursor for 2 s and 100 Pa of each co-reactant for 10 s. optB88-vdW is close kin to rev-vdW-DF2, and RPBE has no dispersion, which can give a molecule a false barrier to landing. The model has only the film's own surface and buries free carbon only where a quantity says so, so it can miss the decomposition that ends a real window. It assumes that by-products never return, so that an uphill cycle can run, that a dose of Si or B limits itself, and that just one layer of a compound film can react in a cycle, and mixes freely. It also assumes that H and a co-reactant's own species don't crowd the precursor's, though in DFT's layers they do. Many windows rest on that, so a note gives rev-vdW-DF2's value with shared crowding where it differs. Each cycle has its own list of steps, whose choice can change a carbon-bearing precursor's growth hundreds of times, and decide whether there is any. A full layer can jam, since a step's products need their whole size in it, which can give a false lack of growth. Growth can be very sensitive to those sizes: making one residue 7% smaller cut one cycle's a hundredfold, and giving fragments that differ only in H their own sizes, in place of one, moved some onsets by over 200 K, in several functionals alike. Growth counts as the film's where it's near its composition, the precursor doesn't go on depositing with its residues, and no one foreign solid stays favoured, with over one atom a nm² of its foreign elements on the face, through all the doses (in unlimited growth, the precursor's) of the last cycle, or of most of the last ones where they swing. One usually is after some dose, so a real film may be impure. Growth doesn't count as self-limited where a longer dose of the precursor, or of a co-reactant with Al or Zn, was found to raise the deposit steeply, to several layers. All four functionals put every checked deposition from a halide, a carbonyl or RuO4 too far uphill, by about half of its enthalpy's mean size, so a lack of growth, or etching, may be false even where they agree. This model missed our pass mark against published processes (70% of each outcome right, and temperatures within 50 K, better than guessing their median and 75% in order). So did an earlier version, whose cases guided its changes. It ran at its own doses, on flat faces, and is fitted to no case, but wasn't built blind to any. Growth counted, self-limited or not, at any temperature that the paper tried, unless one foreign solid stayed favoured. The figures are rev-vdW-DF2's. Its new cases are too few for a pass. Of 6 processes that grew the metal, it grew it in 3, but all of those are just old cases with one more dose. In 6 that grew an oxide or a nitride, it grew no metal, but nothing else either. For 7 precursors, its temperatures of decomposition were a mean 219 K from the published ones (42% of the absolute temperature; +162 K with its sign), or 120 K (23%; +40 K) if their carbon can become graphite, against 85 K for guessing their median. Many of the published ones are only upper bounds, and one is disputed. On the old cases, which are no test of the changes, it grew the metal in 19 of the 24 that did (RPBE in 4, and rev-vdW-DF2 in 2 if every adsorbate crowds every other), and wrongly in 3 of the 11 that didn't. It was off by 78 K (16%; +58 K) in 18 lowest reported temperatures of growth, against 47 K for guessing, and by 267 K (50%; +255 K) in 8 of decomposition, or 126 K (24%; +37 K) with graphite, against 86 K. Temperatures outside 50 to 650 °C count as those ends, and without graphite 9 of the 15 precursors didn't decompose below 650 °C. Most of the processes that grew the metal burn the ligands of Ru, Rh or Ir, and none confirms the model's growth from a chloride, or of a silicide or an aluminide. The model also missed our pass mark on published processes for Co, Cu, Ni, Pt, W and four nitrides, with no silicide or aluminide among them. They were listed beforehand, but the model was then changed after runs on closely related cycles, and a few weren't calculated. In rev-vdW-DF2 it grew the metal in 13 of 15 that did (7 if every adsorbate crowds every other, and 4 in RPBE), though two of those were only a Cu precursor's own decomposition. The count stayed at 13 until more of nitrogen's steps were added, which made it 14, but that came after these results had been seen, so the gain is no test. It grew the metal in just 2 of 12 more that had been set aside as poorer tests. It grew a conducting nitride in 2 of 10 that did, and only from 450 °C. Of 28 that gave an oxide, another nitride or nothing, it wrongly grew the conductor in 11 (4 with that crowding), and nothing in 14. With O₂ or O₃ as the only co-reactant, all 12 processes of Co, Cu, Ni and W really gave oxides, but it gave the metal in 7. It was off by a mean 122 K (23% of the absolute temperature; +89 K with its sign) in 11 lowest reported temperatures of growth, most of all on the nitrides, against 79 K for guessing their median. In 11 temperatures of decomposition, many only bounds and none on Cu or Ni, it was off by 264 K (51%; +264 K), or 135 K (26%; +84 K) with graphite, against 66 K. Those figures count as 650 °C the 2 that didn't grow below that, and the 7 that didn't decompose (1 with graphite)."], "members": [{"member": "Al(C2H5)3", "note": "TiBr3 leaves as fast as its vapour pressure in the model allows at 200 °C in r²SCAN+rVV10; 200 to 225 °C in optB88-vdW. That rate is an upper bound, and the pressure can be several powers of ten off, so any etching, onset or end of growth there is unsure. Up to 400 °C the film is etched as TiBr3 in only some functionals (175 to 400 °C in RPBE), so that may be their error. At 175 °C that gas's vapour pressure is about 1e-5 Pa in rev-vdW-DF2, 1e-6 Pa in r²SCAN+rVV10, 1e-6 Pa in optB88-vdW and 1e11 Pa in RPBE. Near or below the simulated amounts of C*, DFT's layers rebuild the face or react, so their saturation is unsure, and a real face may go on reacting.", "rev-vdW-DF2": 0.0, "r²SCAN+rVV10": 0.0, "optB88-vdW": 0.0, "RPBE": 0.0}, {"member": "Al(CH3)2Cl and then H2", "note": "TiBr3 leaves as fast as its vapour pressure in the model allows at 200 and 250 to 275 °C in r²SCAN+rVV10; 200 to 250 °C in optB88-vdW. That rate is an upper bound, and the pressure can be several powers of ten off, so any etching, onset or end of growth there is unsure. At 325 °C in optB88-vdW the cycles don't settle, but swing, and their mean is given. Such swings need the model's uniform layer, and may not be real. Near or below the simulated amounts of C* and Cl*, DFT's layers rebuild the face or react, so their saturation is unsure, and a real face may go on reacting.", "rev-vdW-DF2": 0.0, "r²SCAN+rVV10": 0.0, "optB88-vdW": 0.0, "RPBE": 0.0}, {"member": "Al(CH3)3", "note": "TiBr3 leaves as fast as its vapour pressure in the model allows at 200 °C in r²SCAN+rVV10; 200 to 225 °C in optB88-vdW. That rate is an upper bound, and the pressure can be several powers of ten off, so any etching, onset or end of growth there is unsure. Up to 400 °C the film is etched as TiBr3 in only some functionals (125 to 400 °C in RPBE), so that may be their error. At 125 °C that gas's vapour pressure is about 1e-7 Pa in rev-vdW-DF2, 1e-9 Pa in r²SCAN+rVV10, 1e-9 Pa in optB88-vdW and 1e11 Pa in RPBE. Near or below the simulated amounts of C*, DFT's layers rebuild the face or react, so their saturation is unsure, and a real face may go on reacting.", "rev-vdW-DF2": 0.0, "r²SCAN+rVV10": 0.0, "optB88-vdW": 0.0, "RPBE": 0.0}, {"member": "Al(CH3)3 and then H2", "note": "TiBr3 leaves as fast as its vapour pressure in the model allows at 200 and 250 °C in r²SCAN+rVV10; 200 to 225 °C in optB88-vdW. That rate is an upper bound, and the pressure can be several powers of ten off, so any etching, onset or end of growth there is unsure. At 350 to 375 °C in r²SCAN+rVV10; 350 °C in optB88-vdW the cycles don't settle, but swing, and their mean is given. Such swings need the model's uniform layer, and may not be real. Up to 400 °C the film is etched as TiBr3 in only some functionals (325 to 375 °C in r²SCAN+rVV10; 125 to 400 °C in RPBE), so that may be their error. At 125 °C that gas's vapour pressure is about 1e-7 Pa in rev-vdW-DF2, 1e-9 Pa in r²SCAN+rVV10, 1e-9 Pa in optB88-vdW and 1e11 Pa in RPBE. Near or below the simulated amounts of C*, DFT's layers rebuild the face or react, so their saturation is unsure, and a real face may go on reacting.", "rev-vdW-DF2": 0.0, "r²SCAN+rVV10": 0.0, "optB88-vdW": 0.0, "RPBE": 0.0}, {"member": "Al(CH3CH(CH2)CH3)3", "note": "TiBr3 leaves as fast as its vapour pressure in the model allows at 175 °C in rev-vdW-DF2; 200 to 250 °C in r²SCAN+rVV10; 200 to 225 °C in optB88-vdW. That rate is an upper bound, and the pressure can be several powers of ten off, so any etching, onset or end of growth there is unsure. Up to 400 °C the film is etched as TiBr3 in only some functionals (175 to 400 °C in RPBE), so that may be their error. At 175 °C that gas's vapour pressure is about 1e-5 Pa in rev-vdW-DF2, 1e-6 Pa in r²SCAN+rVV10, 1e-6 Pa in optB88-vdW and 1e11 Pa in RPBE. Near or below the simulated amounts of C*, DFT's layers rebuild the face or react, so their saturation is unsure, and a real face may go on reacting.", "rev-vdW-DF2": 0.0, "r²SCAN+rVV10": 0.0, "optB88-vdW": 0.0, "RPBE": 0.0}, {"member": "Al(N(CH3)2)3 and then H2", "note": "TiBr3 leaves as fast as its vapour pressure in the model allows at 200 °C in r²SCAN+rVV10; 200 to 225 °C in optB88-vdW. That rate is an upper bound, and the pressure can be several powers of ten off, so any etching, onset or end of growth there is unsure. At 350 to 375 °C in r²SCAN+rVV10 the cycles don't settle, but swing, and their mean is given. Such swings need the model's uniform layer, and may not be real. In rev-vdW-DF2 at 400 °C a dose converts or removes nearly all of the main solid in the one layer within reach, so with a deeper reach it might go on. Near or below the simulated amounts of C* and N*, DFT's layers rebuild the face or react, so their saturation is unsure, and a real face may go on reacting.", "rev-vdW-DF2": 0.0, "r²SCAN+rVV10": 0.0, "optB88-vdW": 0.0, "RPBE": 0.0}, {"member": "AlCl3 and then H2", "note": "TiBr3 leaves as fast as its vapour pressure in the model allows at 200 to 250 °C in r²SCAN+rVV10; 200 to 250 °C in optB88-vdW. That rate is an upper bound, and the pressure can be several powers of ten off, so any etching, onset or end of growth there is unsure. In rev-vdW-DF2 at 300 to 400 °C a dose converts or removes nearly all of the main solid in the one layer within reach, so with a deeper reach it might go on. Near or below the simulated amounts of Cl*, DFT's layers rebuild the face or react, so their saturation is unsure, and a real face may go on reacting.", "rev-vdW-DF2": 0.0, "r²SCAN+rVV10": 0.0, "optB88-vdW": 0.0, "RPBE": 0.0}, {"member": "AlH(CH3)2", "note": "TiBr3 leaves as fast as its vapour pressure in the model allows at 175 to 200 °C in rev-vdW-DF2; 200 to 275 °C in r²SCAN+rVV10; 200 to 275 °C in optB88-vdW. That rate is an upper bound, and the pressure can be several powers of ten off, so any etching, onset or end of growth there is unsure. In rev-vdW-DF2 at 250 to 375 °C a dose converts or removes nearly all of the main solid in the one layer within reach, so with a deeper reach it might go on. Near or below the simulated amounts of C*, DFT's layers rebuild the face or react, so their saturation is unsure, and a real face may go on reacting.", "rev-vdW-DF2": 0.0, "r²SCAN+rVV10": 0.0, "optB88-vdW": 0.0, "RPBE": 0.0}, {"member": "AlH3(N(CH3)3)", "note": "No calculated solid limits how fast AlH3 and AlH2Br can leave, so that volatility is assumed. TiBr3 leaves as fast as its vapour pressure in the model allows at 175 to 200 °C in rev-vdW-DF2; 200 to 275 °C in r²SCAN+rVV10; 200 to 250 °C in optB88-vdW. That rate is an upper bound, and the pressure can be several powers of ten off, so any etching, onset or end of growth there is unsure. In rev-vdW-DF2 at 250 to 400 °C a dose converts or removes nearly all of the main solid in the one layer within reach, so with a deeper reach it might go on.", "rev-vdW-DF2": 0.0, "r²SCAN+rVV10": 0.0, "optB88-vdW": 0.0, "RPBE": 0.0}, {"member": "AlI3 and then H2", "note": "TiBr3 leaves as fast as its vapour pressure in the model allows at 200 to 275 °C in r²SCAN+rVV10; 200 to 250 °C in optB88-vdW. That rate is an upper bound, and the pressure can be several powers of ten off, so any etching, onset or end of growth there is unsure. In rev-vdW-DF2 at 300 to 400 °C a dose converts or removes nearly all of the main solid in the one layer within reach, so with a deeper reach it might go on. Near or below the simulated amounts of I*, DFT's layers rebuild the face or react, so their saturation is unsure, and a real face may go on reacting.", "rev-vdW-DF2": 0.0, "r²SCAN+rVV10": 0.0, "optB88-vdW": 0.0, "RPBE": 0.0}], "agreement": {"margin": 25.0, "all methods but RPBE": {"on_each_member's_sign": {"agree": 0, "disagree": 0, "too_close_to_tell": 10}, "on_each_pair's_order": {"agree": 0, "disagree": 0, "too_close_to_tell": 45}}, "all methods": {"on_each_member's_sign": {"agree": 0, "disagree": 0, "too_close_to_tell": 10}, "on_each_pair's_order": {"agree": 0, "disagree": 0, "too_close_to_tell": 45}}, "r²SCAN+rVV10 against rev-vdW-DF2": {"on_each_member's_sign": {"agree": 0, "disagree": 0, "too_close_to_tell": 10}, "on_each_pair's_order": {"agree": 0, "disagree": 0, "too_close_to_tell": 45}, "mean_difference": 0.0, "mean_absolute_difference_as_percent_of_the_mean_size": null, "mean_absolute_difference_in_changes_between_members_as_percent_of_their_mean_size": null}, "optB88-vdW against rev-vdW-DF2": {"on_each_member's_sign": {"agree": 0, "disagree": 0, "too_close_to_tell": 10}, "on_each_pair's_order": {"agree": 0, "disagree": 0, "too_close_to_tell": 45}, "mean_difference": 0.0, "mean_absolute_difference_as_percent_of_the_mean_size": null, "mean_absolute_difference_in_changes_between_members_as_percent_of_their_mean_size": null}, "RPBE against rev-vdW-DF2": {"on_each_member's_sign": {"agree": 0, "disagree": 0, "too_close_to_tell": 10}, "on_each_pair's_order": {"agree": 0, "disagree": 0, "too_close_to_tell": 45}, "mean_difference": 0.0, "mean_absolute_difference_as_percent_of_the_mean_size": null, "mean_absolute_difference_in_changes_between_members_as_percent_of_their_mean_size": null}}}]}